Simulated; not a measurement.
{"formula": "BaHf3N4", "space_group": "P6_3/mmc", "property": "orbital make-up of the electronic states", "method": {"name": "r²SCAN, with Löwdin's projections of the states", "program": "our DFT code", "known_error": "In our tests on 61 crystals, our DFT code and VASP agreed within 0.05 eV on a centre and 1 point on a share nine times in ten, but another choice of orbitals often changes a share by 10 to 60% of itself, and typically moves a centre by 0.1 eV, or by 0.3 for an early metal's d and 0.7 for a metal's p."}, "notes": ["Our DFT code projects the states on free atoms' orbitals, made orthogonal by Löwdin's method, and our own script averages over energy, so counts and shares are approximate.", "A shell's centre is the mean energy of the middle 80% of its filled states, over all its element's atoms, and its marks are the means around their 10% and 90% points. Its count includes its share of the bonds, so a formally empty shell has one too.", "What a shell has below the lowest energy that is counted, as in the 2s bands of N, O and F, is left out, so its count can be short.", "Energies are from the Fermi level, and states are counted down to −12 eV, or −17 for Ba 5p. A shell may have gaps between its marks, so its centre is a mean and needn't be a level. Weight in a distant band can pull a mark far out, and the centre too.", "Densities of states are of both spins, and are converged to about 5%, except beside narrow peaks and in dips. Those at the Fermi level are averaged over about 0.1 eV, so beside a steep edge they take in its tail.", "The rest of the states lies in shells that aren't named, such as most elements' outer s, or in no orbital, as between the atoms. Most metals' empty p shells aren't projected on, so their neighbours' counts and shares take in part of that weight.", "The empty d shell of Ba is projected on for the shares, and not for the counts.", "The d shell of Ba is wide enough to take in part of the neighbours' states, so its weight at the Fermi level can be too high.", "These states are calculated without spin–orbit coupling, which would split Ba 5p and Hf 5d."], "structure": {"cell": {"a": 3.272, "c": 23.224}, "sites": [["Ba", "2c", "1/3", "2/3", 0.25], ["Hf", "2a", 0, 0, 0], ["Hf", "4f", "1/3", "2/3", 0.6141], ["N", "4e", 0, 0, 0.1605], ["N", "4f", "1/3", "2/3", 0.0554]], "relaxed_in": "r²SCAN", "starting_structure": "a guess, made by putting other elements into a known structure and scaling its cell"}, "values": {"filled_shells": {"Ba 5p": {"electrons_per_atom": 5.8, "centre_eV": -13.98, "lower_mark_eV": -16.4, "upper_mark_eV": -12.1}, "Hf 5d": {"electrons_per_atom": 2.2, "centre_eV": -4.68, "lower_mark_eV": -7.0, "upper_mark_eV": -0.8}, "N 2p": {"electrons_per_atom": 4.2, "centre_eV": -4.76, "lower_mark_eV": -6.8, "upper_mark_eV": -3.2}}, "states_at_the_fermi_level_per_eV_per_atom": 0.25, "mean_states_per_eV_per_atom_in_ranges_from_the_fermi_level": {"−1.5 to 0 eV": 0.15, "−0.3 to 0 eV": 0.25, "0 to 0.3 eV": 0.24, "0 to 1.5 eV": 0.34}, "shares_at_the_fermi_level_percent": {"Hf 5d": 57, "Ba 5d": 21, "N 2p": 16, "the rest": 6}, "states_at_the_fermi_level_per_eV_per_atom_of_its_element": {"Ba 5d": 0.42, "Hf 5d": 0.38, "N 2p": 0.084}}, "ground_state": {"method": "r²SCAN", "program": "our DFT code", "energy_above_hull_meV_per_atom": 64, "magnetic_order": "none"}, "notes_on_the_results": {"notes": ["Within 1.5 eV of the Fermi level the density of states, per eV and atom and averaged over about 0.1 eV, is highest (0.47) at +1.45 eV. Within 1.5 eV of the Fermi level it is lowest (0.068) at the lower end of that range."]}, "run_times": {"this_property": ["Our DFT code, r²SCAN single point with density of states, 2 runs (16 atoms, 507 k-points, 1,587-point k-mesh for the density of states): 53 to 59 s each on 16 vCPUs (Intel Xeon).", "Of these, the runs added for the analysis of the shells (methods run: r²SCAN) used 16 vCPU-minutes.", "Of these, the runs added for the analysis of the Fermi level (methods run: r²SCAN) used 14 vCPU-minutes.", "A calculation may also rest on runs that weren't added for it."]}}